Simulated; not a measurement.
{"material": "P4/mmm BaNb₄O₆(001) on Fm-3m LaN(100)", "family": "metals on semiconductors and insulators", "design": {"substrate": "LaN", "film": "BaNb4O6", "fit": 1}, "method": "One abrupt interface between two stoichiometric slabs in vacuum, at 0 K, with the film strained to the substrate. Indices are on the axes of each space group's standard setting. Each crystal was relaxed beforehand in r²SCAN+rVV10 in VASP. The learned potential PET-MAD ranked its faces and endings, and with D3 chose the arrangement, and but for magnetic metals and some other magnets set the film's thinning and inner displacements and each slab's far face, which DFT holds as they are. r²SCAN+rVV10 in our DFT code (PAW, 480 eV, dipole correction) relaxed up to 6 Å on each side of the interface, and the same atoms of each slab alone, for up to three pairs of endings. The values are those of the pair with the highest work of separation less the cost of its two cuts, which is the potential's less what the bare slabs gain in DFT. Band edges are those of the unstrained bulk crystals in HSE06, plus any spin–orbit shift from r²SCAN in VASP, lined up by the atoms' potentials in each slab's middle, and followed to the interface along any field there.", "check_against_measurements": {"summary": "The barriers were compared with published measurements on 249 pairs, whatever face was measured and with a pair's two barriers related by its measured gap, and were 0.45 eV off for electrons and 0.53 for holes (root mean square), with the largest misses on wide gaps. Their differences between two substrates under one metal beat predicting none, though for electrons only narrowly without the gaps of over 5 eV, but those between two metals on one substrate didn't: they were 0.44 eV off against 0.38, though 70% of those measured at 0.2 eV or more had the right sign. The works were compared with those of 62 pairs, mostly from liquid drops on ceramics or glass and then raised by 28% (the median by which the solid metals' calculated surface energies exceed their liquids' measured surface tensions), and were 0.76 J/m² too high on average, most of all on nitrides, SiC and diamond, and their differences were worse than predicting none (1.04 against 0.54 J/m²). The dipole is unchecked. Where two metals' barriers were calculated to differ by 0.65 eV or more, the measured difference was typically a third of that, so a ranking of metals is the calculation's, and may not hold in real contacts. The 25 electron barriers that were calculated at 0.6 eV or less, with 1.5 eV or more for holes, were 0.5 eV too low on average. About a fifth of the library was added after this comparison: most of its magnets, ordered alloys and semimetals, every crystal of over 24 atoms, and those with Pr, Nd or a noble gas. Eleven electron barriers with those metals, seven of them Cr's, were then 0.77 eV off, or 0.43 without Cr on BN, which was 2.2 eV too low. Three more were stopped unfinished.", "properties": {"electron barrier": {"bar": "missed, with an error in a change of substrate of 0.63 eV, against a bar of 0.40 and 1.31 for predicting no change", "least_change_taken_as_resolved": "0.65 eV"}, "hole barrier": {"bar": "missed, with an error in a change of substrate of 0.80 eV, against a bar of 0.40 and 1.71 for predicting no change", "least_change_taken_as_resolved": "0.8 eV"}}, "failed": {"a barrier's change between two metals on one substrate": "an error of 0.44 eV, against a bar of 0.40 and 0.38 for predicting no change", "work of separation": "an error in a change of 1.04 J/m², against a bar of 0.45 and 0.54 for predicting no change"}}, "known_limit": "Against measurements of liquid metals on crystals with a gap, this method's works of separation did worse than predicting no change. They are those of ideal, clean faces, and can be many times the measured ones, above all on diamond, SiC and nitrides. Our DFT code often warns that a k-mesh, which is shifted off Γ, lacks the crystal's symmetry. For 107 bulk crystals with that warning, the HSE06 gaps were within 0.1 eV of VASP's. Its effect on the slabs is untested.", "warnings": ["Nothing tests how far the two crystals would react in time, or whether this interface could be grown. Other faces, endings or oxygen contents can give very different values."], "caution": "Some of these results are doubtful; see the notes after them.", "substrate": {"formula": "LaN", "space_group": "Fm-3m", "lattice_lengths_A": [5.29, 5.29, 5.29], "face": "(100)", "cells_in_the_ending": 1, "outer_planes_before_relaxing": "LaN, LaN at 2.6 Å", "on_the_relaxed_bare_face": "each element's outermost atom lies at a depth of 0.0 Å for La and 0.2 Å for N", "hse06_gap_eV": 0.64, "r2scan_rvv10_gap_without_spin_orbit_coupling_eV": 0.13, "spin_orbit_coupling_included": true, "bare_ionisation_energy_eV": 3.44, "bare_electron_affinity_eV": 2.8}, "film": {"formula": "BaNb4O6", "space_group": "P4/mmm", "lattice_lengths_A": [4.181, 4.181, 8.195], "face": "(001)", "cells_in_the_ending": 1, "outer_planes_before_relaxing": "NbO₂, Nb₂O at 2.1 Å", "on_the_relaxed_bare_face": "each element's outermost atom lies at a depth of 0.0 Å for O, 0.1 Å for Nb and 6.2 Å for Ba", "note": "The lattice lengths are the unstrained crystal's, and the bare levels the strained film's.", "bare_work_function_eV": 3.14}, "fit": "4 cells of BaNb₄O₆(001) on 5 of LaN(100), with [010] along [01-3], in 70.0 Å² and 178 atoms; the film is strained by +0.0% and +0.0% in the plane and +0.1% along its normal", "values": {"electron_barrier_eV": -0.31, "hole_barrier_eV": 0.96, "work_of_separation_J_per_m2": 1.52, "shortest_distance_across_A": 2.22, "interface_dipole_eV": 0.66}, "standard_errors": {"electron_barrier_eV": 0.31, "hole_barrier_eV": 0.31, "interface_dipole_eV": 0.31}, "definitions": {"electron_barrier_eV": "The substrate's conduction edge less the Fermi level.", "hole_barrier_eV": "The Fermi level less the substrate's valence edge.", "work_of_separation_J_per_m2": "The energy to part the interface into two relaxed slabs, with the film still strained.", "shortest_distance_across_A": "The shortest distance between an atom of the substrate and one of the film.", "interface_dipole_eV": "How far joining raises the film's levels against the substrate's, from where a common vacuum level puts them.", "standard_errors": "Rough allowances for tied endings, a field in a slab, charge in r²SCAN's bands or a semimetal's gap on the k-mesh. They aren't statistical, and leave out the method's own error."}, "search": ["the learned potential PET-MAD, with D3's dispersion, relaxed 32 placings of 2 pairs of endings, and has a work of separation of 1.64 J/m² for this one", "LaN ends, before relaxing and in one cell of its face, in LaN, LaN at 2.6 Å", "BaNb₄O₆ ends, before relaxing and in one cell of its face, in NbO₂, Nb₂O at 2.1 Å"], "other_endings": ["in the same DFT with BaNb₄O₆ ending in BaO, NbO₂ at 2.0 Å, which ranks 0.93 J/m² behind: electron barrier −0.33 eV, hole barrier 0.97 eV, dipole −1.31 eV and work of separation 0.60 J/m², with a bare work function of 1.16 eV for BaNb₄O₆ and O–La nearest across (its joined cell's furthest atom, of N, moved 0.39 Å; less sure, for charge in r²SCAN's own bands and a negative barrier)"], "bonding": "shortest distance across 2.22 Å (Nb–N, the film's atom first); contacts within 1.17 times their covalent radii and 0.7 Å of both atoms' shortest: Nb–N 5.7 per nm² at 2.22–2.26 Å, O–La 11.4 per nm² at 2.52–2.76 Å", "structure": {"cell_A": [[3.741, 7.481, 0.0], [-7.481, 3.741, 0.0], [0.0, 0.0, 51.2]], "symbols": "La N La N La N La N La N La N La N La N La N La N La N La N La N La N La N La N La N La N La N La N La N La N La N La N La N La N La N La N La N La N La N La N La N La N La N La N La N La N La N La N La N La N La N La N La N Ba O O O Nb Nb Nb O Nb O O Ba O O O Nb Nb Nb O Nb O O Ba O O O Nb Nb Nb O Nb O O Ba O O O Nb Nb Nb O Nb O O Ba O O O Nb Nb Nb O Nb O O Ba O O O Nb Nb Nb O Nb O O Ba O O O Nb Nb Nb O Nb O O Ba O O O Nb Nb Nb O Nb O O", "substrate_atoms": 90, "positions_from_the_learned_potential_A": [[-3.74, 3.74, 6.79], [-1.88, 5.6, 6.89], [-1.87, 5.61, 9.32], [-3.74, 3.74, 9.24], [-3.74, 3.74, 11.92], [-1.87, 5.61, 11.92], [-1.87, 5.61, 14.56], [-3.74, 3.74, 14.56], [-3.74, 3.74, 17.21], [-1.87, 5.61, 17.21], [-1.87, 5.61, 19.85], [-3.74, 3.74, 19.85], [-3.74, 3.74, 22.5], [-1.87, 5.61, 22.5], [-1.87, 5.6, 24.94], [-3.76, 3.68, 25.07], [-3.46, 3.62, 27.55], [-1.86, 5.61, 27.31], [-3.74, 7.48, 6.79], [-1.88, 9.34, 6.89], [-1.87, 9.35, 9.32], [-3.74, 7.48, 9.24], [-3.74, 7.48, 11.92], [-1.87, 9.35, 11.92], [-1.87, 9.35, 14.56], [-3.74, 7.48, 14.56], [-3.74, 7.48, 17.21], [-1.87, 9.35, 17.21], [-1.87, 9.35, 19.85], [-3.74, 7.48, 19.85], [-3.74, 7.48, 22.5], [-1.87, 9.35, 22.5], [-1.95, 9.37, 25.07], [-3.82, 7.49, 25.07], [-3.83, 7.2, 27.56], [-2.26, 9.03, 27.84], [-7.48, 3.74, 6.79], [-5.62, 5.6, 6.89], [-5.61, 5.61, 9.32], [-0.0, 0.0, 9.24], [-7.48, 3.74, 11.92], [-5.61, 5.61, 11.92], [-5.61, 5.61, 14.56], [0.0, 0.0, 14.56], [0.0, 0.0, 17.21], [-5.61, 5.61, 17.21], [-5.61, 5.61, 19.85], [-7.48, 3.74, 19.85], [0.0, 0.0, 22.5], [-5.61, 5.61, 22.5], [-5.62, 5.54, 25.06], [-7.48, 3.75, 25.13], [3.73, 7.47, 28.14], [-5.25, 5.22, 27.91], [0.0, 3.74, 6.79], [1.86, 5.6, 6.89], [1.87, 5.61, 9.32], [-0.0, 3.74, 9.24], [0.0, 3.74, 11.92], [1.87, 5.61, 11.92], [1.87, 5.61, 14.56], [-0.0, 3.74, 14.56], [-0.0, 3.74, 17.21], [1.87, 5.61, 17.21], [1.87, 5.61, 19.85], [0.0, 3.74, 19.85], [-0.0, 3.74, 22.5], [1.87, 5.61, 22.5], [1.88, 5.67, 25.07], [0.08, 3.74, 25.07], [0.09, 4.01, 27.56], [1.53, 6.0, 27.88], [0.0, 7.48, 6.79], [-1.88, 1.86, 6.89], [-1.87, 1.87, 9.32], [-0.0, 7.48, 9.24], [0.0, 7.48, 11.92], [-1.87, 1.87, 11.92], [-1.87, 1.87, 14.56], [-0.0, 7.48, 14.56], [-0.0, 7.48, 17.21], [-1.87, 1.87, 17.21], [-1.87, 1.87, 19.85], [0.0, 7.48, 19.85], [-0.0, 7.48, 22.5], [-1.87, 1.87, 22.5], [-1.8, 1.84, 25.08], [0.02, 7.56, 25.07], [-0.29, 7.57, 27.55], [-1.48, 2.2, 27.83], [-1.88, 5.61, 44.3], [0.93, 6.54, 44.41], [-0.94, 7.48, 42.46], [-0.01, 4.67, 42.46], [0.93, 6.54, 42.37], [-0.94, 7.48, 40.33], [-0.0, 4.68, 40.33], [-1.88, 5.61, 40.36], [0.93, 6.54, 38.31], [-0.94, 7.48, 38.22], [-0.01, 4.67, 38.22], [-1.88, 5.61, 36.23], [0.93, 6.54, 36.23], [-0.94, 7.47, 34.24], [-0.01, 4.68, 34.24], [0.92, 6.53, 34.17], [-0.93, 7.48, 32.11], [-0.03, 4.63, 32.11], [-1.88, 5.61, 32.1], [1.09, 6.29, 30.01], [-0.77, 7.44, 30.03], [-0.03, 4.51, 30.02], [-0.0, 9.35, 44.3], [-0.94, 2.79, 44.41], [-2.81, 3.74, 42.46], [1.86, 8.41, 42.46], [-0.94, 2.8, 42.37], [-2.81, 3.74, 40.33], [-1.87, 0.94, 40.33], [-0.01, 9.35, 40.36], [-0.94, 2.8, 38.31], [-2.81, 3.74, 38.22], [1.87, 8.41, 38.22], [-0.0, 9.35, 36.23], [-0.94, 2.8, 36.23], [-2.81, 3.75, 34.24], [1.86, 8.41, 34.27], [-0.95, 2.81, 34.16], [-2.81, 3.74, 32.11], [-1.88, 0.94, 32.17], [-0.01, 9.35, 32.18], [-1.19, 2.65, 30.03], [-2.98, 3.78, 30.02], [1.89, 8.19, 30.09], [1.87, 3.74, 44.3], [-2.82, 8.41, 44.41], [2.8, 5.61, 42.46], [-3.75, 6.54, 42.46], [-2.81, 8.41, 42.37], [2.8, 5.61, 40.33], [-3.74, 6.55, 40.33], [1.86, 3.74, 40.36], [-2.81, 8.41, 38.31], [2.8, 5.61, 38.22], [-3.75, 6.54, 38.22], [1.87, 3.74, 36.23], [-2.81, 8.41, 36.23], [2.8, 5.6, 34.27], [-3.74, 6.54, 34.24], [-2.8, 8.41, 34.16], [-4.66, 9.33, 32.16], [-3.73, 6.59, 32.11], [1.86, 3.74, 32.18], [-2.55, 8.57, 30.03], [-4.44, 9.38, 30.08], [-3.71, 6.71, 30.02], [3.74, 7.48, 44.3], [-4.69, 4.67, 44.41], [0.93, 1.87, 42.46], [-1.88, 10.28, 42.46], [-4.68, 4.67, 42.37], [0.93, 1.87, 40.33], [-5.61, 2.81, 40.33], [3.73, 7.48, 40.36], [-4.68, 4.67, 38.31], [0.93, 1.87, 38.22], [-1.88, 10.28, 38.22], [3.74, 7.48, 36.23], [-4.68, 4.67, 36.23], [0.93, 1.88, 34.27], [-5.61, 2.81, 34.27], [-4.67, 4.69, 34.17], [0.9, 1.89, 32.16], [-1.88, 10.27, 32.17], [3.73, 7.48, 32.21], [-4.83, 4.94, 30.0], [0.7, 1.84, 30.09], [-5.63, 3.04, 30.1]], "relaxed_positions_A": [[-3.74, 3.74, 6.79], [-1.88, 5.6, 6.89], [-1.87, 5.61, 9.32], [-3.74, 3.74, 9.24], [-3.74, 3.74, 11.92], [-1.87, 5.61, 11.92], [-1.87, 5.61, 14.56], [-3.74, 3.74, 14.56], [-3.74, 3.74, 17.21], [-1.87, 5.61, 17.21], [-1.87, 5.61, 19.85], [-3.74, 3.74, 19.85], [-3.74, 3.74, 22.5], [-1.87, 5.61, 22.5], [-1.87, 5.6, 25.0], [-3.75, 3.68, 25.12], [-3.46, 3.62, 27.65], [-1.86, 5.61, 27.38], [-3.74, 7.48, 6.79], [-1.88, 9.34, 6.89], [-1.87, 9.35, 9.32], [-3.74, 7.48, 9.24], [-3.74, 7.48, 11.92], [-1.87, 9.35, 11.92], [-1.87, 9.35, 14.56], [-3.74, 7.48, 14.56], [-3.74, 7.48, 17.21], [-1.87, 9.35, 17.21], [-1.87, 9.35, 19.85], [-3.74, 7.48, 19.85], [-3.74, 7.48, 22.5], [-1.87, 9.35, 22.5], [-1.94, 9.37, 25.14], [-3.81, 7.5, 25.12], [-3.86, 7.2, 27.65], [-2.27, 9.02, 27.93], [-7.48, 3.74, 6.79], [-5.62, 5.6, 6.89], [-5.61, 5.61, 9.32], [-0.0, 0.0, 9.24], [-7.48, 3.74, 11.92], [-5.61, 5.61, 11.92], [-5.61, 5.61, 14.56], [0.0, 0.0, 14.56], [0.0, 0.0, 17.21], [-5.61, 5.61, 17.21], [-5.61, 5.61, 19.85], [-7.48, 3.74, 19.85], [0.0, 0.0, 22.5], [-5.61, 5.61, 22.5], [-5.63, 5.54, 25.14], [-7.48, 3.75, 25.1], [3.73, 7.48, 28.25], [-5.28, 5.21, 27.92], [0.0, 3.74, 6.79], [1.86, 5.6, 6.89], [1.87, 5.61, 9.32], [-0.0, 3.74, 9.24], [0.0, 3.74, 11.92], [1.87, 5.61, 11.92], [1.87, 5.61, 14.56], [0.0, 3.74, 14.56], [0.0, 3.74, 17.21], [1.87, 5.61, 17.21], [1.87, 5.61, 19.85], [0.0, 3.74, 19.85], [0.0, 3.74, 22.5], [1.87, 5.61, 22.5], [1.89, 5.68, 25.15], [0.08, 3.74, 25.12], [0.12, 4.02, 27.65], [1.54, 6.02, 27.9], [0.0, 7.48, 6.79], [-1.88, 1.86, 6.89], [-1.87, 1.87, 9.32], [-0.0, 7.48, 9.24], [0.0, 7.48, 11.92], [-1.87, 1.87, 11.92], [-1.87, 1.87, 14.56], [0.0, 7.48, 14.56], [0.0, 7.48, 17.21], [-1.87, 1.87, 17.21], [-1.87, 1.87, 19.85], [0.0, 7.48, 19.85], [0.0, 7.48, 22.5], [-1.87, 1.87, 22.5], [-1.8, 1.85, 25.14], [0.01, 7.57, 25.12], [-0.28, 7.59, 27.65], [-1.47, 2.21, 27.93], [-1.87, 5.62, 44.38], [0.93, 6.54, 44.49], [-0.94, 7.48, 42.54], [-0.0, 4.68, 42.54], [0.93, 6.55, 42.45], [-0.94, 7.48, 40.41], [-0.0, 4.68, 40.41], [-1.88, 5.61, 40.44], [0.93, 6.55, 38.4], [-0.94, 7.48, 38.31], [-0.0, 4.68, 38.31], [-1.87, 5.61, 36.32], [0.93, 6.55, 36.32], [-0.93, 7.48, 34.31], [-0.01, 4.67, 34.31], [0.93, 6.54, 34.23], [-0.92, 7.47, 32.2], [-0.01, 4.66, 32.2], [-1.87, 5.61, 32.18], [1.07, 6.3, 30.1], [-0.8, 7.46, 30.12], [-0.02, 4.54, 30.11], [-0.0, 9.36, 44.38], [-0.94, 2.8, 44.49], [-2.81, 3.74, 42.54], [1.87, 8.42, 42.54], [-0.94, 2.81, 42.45], [-2.81, 3.74, 40.41], [-1.87, 0.94, 40.41], [-0.01, 9.35, 40.44], [-0.94, 2.81, 38.4], [-2.81, 3.74, 38.31], [1.87, 8.42, 38.31], [-0.0, 9.35, 36.32], [-0.94, 2.81, 36.32], [-2.81, 3.75, 34.31], [1.87, 8.42, 34.34], [-0.95, 2.81, 34.23], [-2.83, 3.75, 32.2], [-1.88, 0.92, 32.23], [-0.0, 9.35, 32.21], [-1.19, 2.67, 30.09], [-2.95, 3.76, 30.11], [1.9, 8.21, 30.16], [1.87, 3.75, 44.38], [-2.81, 8.41, 44.49], [2.8, 5.61, 42.54], [-3.75, 6.55, 42.54], [-2.81, 8.42, 42.45], [2.8, 5.61, 40.41], [-3.74, 6.55, 40.41], [1.87, 3.74, 40.44], [-2.81, 8.42, 38.4], [2.8, 5.61, 38.31], [-3.74, 6.55, 38.31], [1.87, 3.74, 36.32], [-2.81, 8.42, 36.32], [2.8, 5.61, 34.34], [-3.74, 6.55, 34.31], [-2.8, 8.42, 34.23], [-4.66, 9.34, 32.24], [-3.73, 6.57, 32.2], [1.87, 3.74, 32.22], [-2.56, 8.56, 30.09], [-4.47, 9.37, 30.16], [-3.72, 6.69, 30.11], [3.74, 7.49, 44.38], [-4.68, 4.67, 44.49], [0.93, 1.87, 42.54], [-1.88, 10.29, 42.54], [-4.68, 4.68, 42.45], [0.93, 1.87, 40.41], [-5.61, 2.81, 40.41], [3.74, 7.48, 40.44], [-4.68, 4.68, 38.4], [0.93, 1.87, 38.31], [-1.87, 10.29, 38.31], [3.74, 7.48, 36.32], [-4.68, 4.68, 36.32], [0.94, 1.87, 34.34], [-5.61, 2.8, 34.34], [-4.68, 4.69, 34.23], [0.92, 1.88, 32.24], [-1.86, 10.3, 32.24], [3.74, 7.48, 32.26], [-4.82, 4.93, 30.09], [0.72, 1.85, 30.16], [-5.64, 3.02, 30.16]], "largest_force_eV_per_A": 0.066}, "notes_on_the_results": {"warnings": ["The Fermi level has reached r²SCAN's own conduction band, whose carriers hold it back, so the barriers are less sure. The edges are read just behind the relaxed atoms.", "A negative barrier's size isn't reliable, since the edges were corrected after the charge had settled, and the k-mesh misses the band's extremum. It means that there is little or no barrier, and that the other is about the gap."]}, "run_times": ["structure search with the learned potential PET-MAD and D3 (178 atoms): 291 s on 16 vCPUs (AMD EPYC).", "r²SCAN+rVV10 potentials and edges of a bulk crystal in our DFT code (2 atoms): 3 s on 16 vCPUs (AMD EPYC).", "HSE06 band edges of a bulk crystal in our DFT code (2 atoms): 4 s on 16 vCPUs (AMD EPYC).", "r²SCAN+rVV10 relaxation of a slab in our DFT code, 5 runs (88 to 178 atoms): 85 to 1,870 s each on 16 vCPUs (Intel Xeon).", "r²SCAN+rVV10 single point of a slab in our DFT code, 5 runs (88 to 178 atoms): 58 to 981 s each on 16 vCPUs (Intel Xeon)."]}